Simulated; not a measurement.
{"subject": "Segregation of Ge to the Σ9 (114)[1-10] symmetric tilt boundary of Mo (bcc)", "series": ["Guests at the Σ9 (114)[1-10] symmetric tilt boundary of Mo (bcc), in which the guest changes", "Ge at the grain boundaries of Mo (bcc), in which the boundary changes", "Ge at the Σ9 (114)[1-10] symmetric tilt boundary of bcc metals, in which the host changes"], "method": "Plane-wave PAW r²SCAN, at a cutoff of 450 eV, with no spin–orbit coupling, zero-point energy or entropy. The periodic cell has 144 sites and one guest for every 0.84 nm² of the boundary, 8.9 Å from its images. Its size is fixed, and its second boundary, whose atoms are held, is 13.6 Å away. The learned potential PET-MAD proposed forms at the boundary from 25 starts. r²SCAN relaxed 7 of those forms, mostly the likeliest to be lowest. The perfect crystal, in a cell of 128 sites, was searched likewise. The starts had the guest both on sites and in holes, and an atom that it replaces goes to the perfect crystal. A guest beside a vacancy wasn't tried, and a large one may lie lower there. Relaxations ran to 0.015 eV/Å, looser than the program's default, on 5 k-points with a Gaussian smearing of 0.25 eV. Each energy is a single point on 24 k-points, at a smearing of 0.15 eV, with a search for lower electronic states, extrapolated to no smearing. In those the program solves a few k-points and interpolates to the rest, which isn't its default, and the search's trials take a coarser mesh. The other cells' meshes are about as dense. The other methods are such single points on r²SCAN's lowest structures, scaled to their own volume of Mo: PBEsol (300 eV, lengths × 0.9932) and RPBE (300 eV, lengths × 1.008). Neighbours are an element's atoms up to 1.25 times as far as its nearest. A segregation energy is a form's energy less that of the guest's lowest form in the perfect crystal, so a negative one means that the boundary binds it. Whether the guest would dissolve or precipitate isn't tested.", "known_errors": "In our tests on 14 cases in metals, twice the area moved the lowest segregation energy by 0.04 eV on average (6% of the mean size, and at most 0.20 eV), and the change in the work of separation by 0.05 eV on average (5% of the mean size, and at most 0.39 eV). Harder searches on other potentials found a form over 0.05 eV lower, in the bulk or at the boundary, in none of 40 random cases, and on the faces in 1 of 40.", "lab_check": "This sort missed its lab check, of segregation energies in metals. Differences between guests' enthalpies in one metal were off by 0.43 eV, or 139% of their measured size. The median of three of our higher-energy boundaries stood for a polycrystal. Ours is the lowest site's energy at 0 K, while a measurement is made hot, and averages over many sites.", "clean_boundary": {"method": "r²SCAN", "crystal": "bcc", "sigma": 9, "disorientation_deg": 38.94, "energy_J_m2": 2.092, "excess_volume_A": 0.28, "work_of_separation_J_m2": 4.62, "roomiest_hole_radius_A": 2.16, "roomiest_hole_radius_in_the_bulk_A": 1.76, "repeat_in_coincidence_cells": 1, "found_by": "A search of 4,079 trials on interatomic potentials, ranked by the learned PET-MAD, varied the grains' slide, the boundary's number of atoms and its repeat, at the crystal's composition. r²SCAN relaxed the lowest candidates, and this is the lowest of those that ended soundly, or the simplest that ties with it."}, "in_the_perfect_crystal": [{"form": "in place of Mo", "r²SCAN": {"site_without_the_guest": {"neighbours": "14 Mo at a mean 2.91 Å", "Voronoi_volume_A3": 15.6}, "guest_to_neighbours_A": {"Mo": [2.75, 2.75, 2.75, 2.75, 2.76, 2.76, 2.76, 2.76, 3.12, 3.12, 3.12, 3.12, 3.12, 3.12]}, "guest_Voronoi_volume_A3": 15.9, "largest_move_of_the_host_A": 0.03, "guest_Bader_charge_e": -0.57}}], "at_the_boundary": [{"form": "in place of Mo, on the plane (the tightest site)", "such_places_per_nm2": 4.75, "r²SCAN": {"site_without_the_guest": {"neighbours": "11 Mo at a mean 2.78 Å", "Voronoi_volume_A3": 15.1}, "guest_to_neighbours_A": {"Mo": [2.57, 2.6, 2.65, 2.66, 2.66, 2.66, 2.66, 2.88, 2.9, 3.01, 3.01]}, "guest_Voronoi_volume_A3": 14.8, "largest_move_of_the_host_A": 0.14, "guest_Bader_charge_e": -0.79, "segregation_energy_eV": -1.18}}, {"form": "in place of Mo, 1.5 Å from the plane", "such_places_per_nm2": 4.75, "r²SCAN": {"site_without_the_guest": {"neighbours": "13 Mo at a mean 2.89 Å", "Voronoi_volume_A3": 15.7}, "guest_to_neighbours_A": {"Mo": [2.57, 2.63, 2.63, 2.7, 2.7, 2.72, 2.75, 2.9, 2.99, 3.0, 3.01]}, "guest_Voronoi_volume_A3": 15.8, "largest_move_of_the_host_A": 0.56, "guest_Bader_charge_e": -0.72, "segregation_energy_eV": -0.65}}, {"form": "in place of Mo, 1.3 Å from the plane", "such_places_per_nm2": 4.75, "r²SCAN": {"site_without_the_guest": {"neighbours": "11 Mo at a mean 2.84 Å", "Voronoi_volume_A3": 16.3}, "guest_to_neighbours_A": {"Mo": [2.58, 2.64, 2.64, 2.7, 2.71, 2.71, 2.76, 2.94, 3.01, 3.01, 3.03]}, "guest_Voronoi_volume_A3": 16.0, "largest_move_of_the_host_A": 0.17, "guest_Bader_charge_e": -0.7, "segregation_energy_eV": -0.62}}, {"form": "in place of Mo, 1.9 Å from the plane", "such_places_per_nm2": 4.75, "r²SCAN": {"site_without_the_guest": {"neighbours": "9 Mo at a mean 2.82 Å", "Voronoi_volume_A3": 16.7}, "guest_to_neighbours_A": {"Mo": [2.56, 2.65, 2.66, 2.76, 2.76, 2.8, 3.04, 3.04, 3.1, 3.18, 3.18]}, "guest_Voronoi_volume_A3": 17.2, "largest_move_of_the_host_A": 0.13, "guest_Bader_charge_e": -0.59, "segregation_energy_eV": -0.36}}, {"form": "in place of Mo, 2.1 Å from the plane", "such_places_per_nm2": 4.75, "r²SCAN": {"site_without_the_guest": {"neighbours": "13 Mo at a mean 2.90 Å", "Voronoi_volume_A3": 16.2}, "guest_to_neighbours_A": {"Mo": [2.57, 2.64, 2.68, 2.75, 2.76, 2.79, 3.05, 3.05, 3.1, 3.18, 3.18]}, "guest_Voronoi_volume_A3": 17.2, "largest_move_of_the_host_A": 0.53, "guest_Bader_charge_e": -0.59, "segregation_energy_eV": -0.33}}, {"form": "in place of Mo, 0.3 Å from the plane (the roomiest site)", "such_places_per_nm2": 4.75, "r²SCAN": {"site_without_the_guest": {"neighbours": "12 Mo at a mean 3.05 Å", "Voronoi_volume_A3": 19.3}, "guest_off_that_site_A": 0.51, "guest_to_neighbours_A": {"Mo": [2.71, 2.83, 2.91, 2.91, 2.93, 2.98, 2.98, 2.98, 3.25, 3.26, 3.26, 3.26, 3.34]}, "guest_Voronoi_volume_A3": 19.5, "largest_move_of_the_host_A": 0.06, "guest_Bader_charge_e": -0.39, "segregation_energy_eV": -0.11}}], "lowest_form": {"segregation_energy_eV": {"r²SCAN": -1.18, "PBEsol": -1.06, "RPBE": -1.02}, "agreement": "The methods agree on the sign. In r²SCAN, PBEsol and RPBE the boundary binds the guest. They span 0.16 eV, or 14% of the largest."}, "cohesion": {"method": "The cell is parted at the weakest cut that was found for the clean boundary (others may be as weak) by 13 Å of vacuum, with a dipole correction, and relaxed. The change in the work of separation is the guest's energy on the faces less that in its lowest form at the boundary (Rice and Wang's measure), so a positive one strengthens it and a negative one embrittles it. This is ideal brittle parting, with no plasticity, and it matters only as far as the guest gathers there. r²SCAN relaxed 3 of the potential's forms on the faces.", "lab_check": "This sort passed its lab check, of the sign of a guest's effect on cohesion in metals. Most of those measurements are loose, and the size of the change is unchecked.", "with_the_guest_in_its_lowest_form_on_or_just_under_either_face": {"form": "added, 0.8 Å beyond the outermost plane of a face", "r²SCAN": {"guest_to_neighbours_A": {"Mo": [2.63, 2.65, 2.65, 2.68, 2.92, 3.05, 3.05]}, "largest_move_of_the_host_A": 0.12, "guest_Bader_charge_e": -0.61, "change_in_work_function_eV": 0.14, "segregation_energy_eV": -2.38}, "change_in_work_of_separation_eV_per_guest": {"r²SCAN": -1.2, "PBEsol": -1.15, "RPBE": -1.19}, "at_this_coverage": {"r²SCAN": {"J_m2": -0.23, "percent_of_the_clean_work": -4.9}}, "agreement": "The methods agree on the sign. In r²SCAN, PBEsol and RPBE it lowers the work of separation of the boundary. They span 0.05 eV, or 4% of the largest."}, "with_the_guest_left_where_that_cut_finds_it": {"form": "in place of Mo, in the outermost plane of a face", "r²SCAN": {"site_without_the_guest": {"neighbours": "5 Mo at a mean 2.65 Å"}, "guest_to_neighbours_A": {"Mo": [2.6, 2.64, 2.66, 2.66, 2.91, 3.15, 3.15]}, "largest_move_of_the_host_A": 0.1, "guest_Bader_charge_e": -0.67, "change_in_work_function_eV": 0.01, "segregation_energy_eV": -2.35}, "change_in_work_of_separation_eV_per_guest": {"r²SCAN": -1.17, "PBEsol": -1.14, "RPBE": -1.17}, "at_this_coverage": {"r²SCAN": {"J_m2": -0.22, "percent_of_the_clean_work": -4.8}}, "agreement": "The methods agree on the sign. In r²SCAN, PBEsol and RPBE it lowers the work of this parting, which isn't the easiest. They span 0.03 eV, or 3% of the largest."}}, "structure": {"about": "The lowest form at the boundary, relaxed in r²SCAN, in Å, from the guest outwards. The boundary is normal to z.", "cell": [[8.912, 0.0, 0.0], [0.0, 9.452, 0.0], [0.0, 0.0, 27.294]], "atoms": "Ge 0.00 0.00 0.00; Mo 0.00 -1.61 -2.01; Mo 0.00 -1.69 1.98; Mo 0.00 2.64 0.09; Mo -2.24 0.47 1.36; Mo 2.24 0.47 1.36; Mo -2.23 0.54 -1.34; Mo 2.23 0.54 -1.34; Mo 0.00 0.99 2.71; Mo 0.00 1.06 -2.70; Mo 2.15 -2.09 0.22; Mo -2.15 -2.09 0.22; Mo -2.23 -1.05 -3.44; Mo 2.23 -1.05 -3.44; Mo 2.23 3.04 1.98; Mo -2.24 3.04 1.98; Mo -2.23 -1.13 3.46; Mo 2.23 -1.13 3.46; Mo 2.23 3.11 -1.99; Mo -2.23 3.11 -1.99; Mo 0.00 -4.15 -1.35; Mo -4.46 -0.03 -0.01; Mo 0.00 -4.25 1.37; Mo 0.00 -0.51 -4.95; Mo 0.00 3.60 3.45; Mo 0.00 -0.60 4.95; Mo 0.00 3.68 -3.43; Mo -2.22 1.53 4.24; Mo 2.22 1.53 4.24; Mo 2.22 1.61 -4.22; Mo -2.22 1.61 -4.22; Mo -2.22 -3.64 -2.73; Mo 2.23 -3.64 -2.73; Mo 2.23 -3.72 2.76; Mo -2.23 -3.73 2.76; Mo -4.45 -1.61 -2.03; Mo 4.45 2.59 0.14; Mo -4.46 -1.68 2.00; Mo -2.23 4.69 0.00; Mo 2.23 4.69 0.00; Mo 0.00 -3.12 -4.24; Mo 0.00 -3.21 4.26; Mo -4.46 1.01 2.77; Mo -4.45 1.09 -2.75; Mo 0.00 2.02 5.70; Mo 0.00 2.12 -5.68; Mo -4.45 -4.14 -1.36; Mo 4.46 -4.22 1.36; Mo -2.23 -2.61 -5.70; Mo 2.23 -2.61 -5.70; Mo 4.46 -0.50 -4.95; Mo 4.46 3.60 3.45; Mo -4.46 -0.59 4.95; Mo -2.23 -2.70 5.72; Mo 2.23 -2.70 5.72; Mo -4.46 3.68 -3.44; Mo -2.22 0.01 -6.40; Mo 2.23 0.01 -6.40; Mo -2.22 -0.08 6.43; Mo 2.23 -0.08 6.43; Mo -2.22 4.13 4.95; Mo 2.23 4.13 4.95; Mo -2.23 4.22 -4.94; Mo 2.23 4.22 -4.94; Mo -4.45 -3.11 -4.24; Mo -4.45 -3.20 4.26; Mo 0.00 -2.08 -7.20; Mo -4.45 2.03 5.71; Mo -4.45 2.12 -5.70; Mo 0.00 -2.17 7.22; Mo 0.00 4.64 6.43; Mo 0.00 0.54 -7.91; Mo 0.00 0.44 7.93; Mo 0.00 -4.73 -6.41; Mo -2.23 2.56 7.23; Mo 2.23 2.56 7.23; Mo 2.23 2.65 -7.20; Mo -2.23 2.65 -7.20; Mo -4.45 -2.07 -7.20; Mo -4.45 -2.16 7.22; Mo -4.45 4.64 6.43; Mo -2.22 -1.55 -8.68; Mo 2.23 -1.55 -8.68; Mo -4.45 0.54 -7.92; Mo -4.45 0.44 7.93; Mo -2.22 -1.66 8.69; Mo -4.45 -4.72 -6.41; Mo 2.23 -1.66 8.69; Mo 0.00 3.07 8.68; Mo -2.23 -4.19 -7.91; Mo 2.23 -4.19 -7.91; Mo 0.00 3.17 -8.67; Mo -2.23 -4.28 7.93; Mo 2.23 -4.28 7.93; Mo -2.23 1.05 -9.38; Mo 2.23 1.05 -9.38; Mo -2.23 0.94 9.41; Mo 2.23 0.94 9.41; Mo 0.00 -3.68 -9.38; Mo 0.00 -3.78 9.41; Mo 0.00 -1.02 -10.18; Mo -4.45 3.07 8.69; Mo 0.00 -1.12 10.19; Mo -4.45 3.17 -8.68; Mo 0.00 1.58 -10.87; Mo 0.00 1.48 10.91; Mo -4.45 -3.68 -9.38; Mo -2.23 3.60 10.20; Mo 2.23 3.60 10.20; Mo -2.22 3.70 -10.18; Mo 2.23 3.70 -10.18; Mo -4.45 -3.78 9.41; Mo -4.45 -1.02 -10.18; Mo -4.45 -1.12 10.20; Mo -2.22 -3.15 -10.87; Mo 2.23 -3.15 -10.87; Mo -2.22 -3.25 10.91; Mo 2.23 -3.25 10.91; Mo -2.23 -0.55 11.62; Mo 2.23 -0.55 11.62; Mo -4.45 1.58 -10.87; Mo -2.23 -0.46 -11.65; Mo 2.23 -0.46 -11.65; Mo -4.45 1.48 10.91; Mo 0.00 4.17 11.62; Mo 0.00 4.27 -11.64; Mo 0.00 -2.62 -12.27; Mo 0.00 -2.73 12.29; Mo -2.23 2.11 -12.27; Mo 2.23 2.11 -12.27; Mo -2.23 2.00 12.29; Mo 2.23 2.00 12.29; Mo -4.45 4.17 11.62; Mo -4.45 4.27 -11.65; Mo -4.45 -2.62 -12.27; Mo -4.45 -2.73 12.29; Mo 0.00 -0.01 -13.43; Mo 0.00 2.62 13.64; Mo -2.23 -2.11 13.64; Mo 2.23 -2.11 13.64; Mo -4.45 -0.01 -13.43; Mo -2.23 4.71 -13.43; Mo 2.23 4.71 -13.43; Mo -4.45 2.62 13.64"}, "run_times": ["relaxations with the learned potential PET-MAD, which propose the guest's sites, 3 runs (128 to 144 atoms): 70 to 131 s each on 16 vCPUs (AMD EPYC, Intel Xeon).", "r²SCAN relaxation, 16 runs (128 to 144 atoms): 168 to 2,442 s each on 8 vCPUs (AMD EPYC, Intel Xeon).", "r²SCAN single point, with a search for lower electronic states, in the DFT code, 4 runs (128 to 144 atoms): 340 to 1,446 s each on 16 vCPUs (AMD EPYC, Intel Xeon).", "PBEsol stresses of the perfect crystal, for its lattice, in the DFT code (1 atoms): 5 s on 16 vCPUs (AMD EPYC).", "PBEsol single point, with a search for lower electronic states, in the DFT code, 5 runs (128 to 145 atoms): 23 to 33 s each on one H100.", "PBEsol single point, with a search for lower electronic states, in the DFT code, 2 runs (128 to 144 atoms): 144 to 545 s each on 16 vCPUs (AMD EPYC).", "RPBE stresses of the perfect crystal, for its lattice, in the DFT code (1 atoms): 4 s on 16 vCPUs (AMD EPYC).", "RPBE single point, with a search for lower electronic states, in the DFT code, 3 runs (128 to 144 atoms): 100 to 686 s each on 16 vCPUs (AMD EPYC).", "r²SCAN single point, with a search for lower electronic states, in the DFT code (144 atoms): 48 s on one H200.", "r²SCAN single point, with a search for lower electronic states, in the DFT code, 7 runs (144 to 145 atoms): 51 to 131 s each on one H100.", "RPBE single point, with a search for lower electronic states, in the DFT code, 3 runs (144 to 145 atoms): 24 to 37 s each on one H100.", "RPBE single point, with a search for lower electronic states, in the DFT code (144 atoms): 27 s on one H200.", "r²SCAN relaxation (144 atoms): 19 s on one H200.", "r²SCAN relaxation, 4 runs (144 to 145 atoms): 18 to 26 s each on one H100."]}